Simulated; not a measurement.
{"formula": "Y2AgP2O", "space_group": "C2/m", "property": "elastic stiffness", "method": {"name": "r²SCAN, from the stresses under strains of about 1% with the atoms relaxed, at 0 K", "program": "dft", "known_error": "In our tests of r²SCAN on semiconductors and insulators without moments, the bulk modulus was typically 6% from the measured one (167 crystals), and the shear modulus 4%, mostly too high (57). The strained cells have tetrahedra with Blöchl's correction."}, "notes": ["The constants are the independent ones, in Voigt's notation, with x along a and y in the plane of a and b.", "The first three moduli are a polycrystal's, as Hill's means of Reuss's and Voigt's bounds, and they give the sound speeds and the Debye temperature. The hydrostatic bulk modulus is a single crystal's, in the limit of zero pressure. The minimum conductivity is Cahill's estimate of what vibrations alone would carry in the same solid fully disordered, at high temperature, and isn't the crystal's.", "An elastically stable crystal can still have unstable vibrations.", "The remaining notes are on the crystal's structure and ground state.", "r²SCAN puts Cu's and Ag's filled d levels too high, so such a compound's gap is typically 0.6 to 1.1 eV too narrow, and can close."], "caution": "Some of these results are doubtful; see the notes after them.", "structure": {"cell": {"a": 14.785, "b": 4.062, "c": 10.634, "beta": 135.46}, "sites": [["Y", "4i", 0.124, 0, 0.3079], ["Y", "4i", 0.1809, 0, 0.7024], ["Ag", "4i", 0.3574, 0, 0.1042], ["P", "4i", 0.1432, 0, 0.0467], ["P", "4i", 0.4653, 0, 0.5651], ["O", "4i", 0.2863, 0, 0.6257]], "relaxed_in": "r²SCAN", "starting_structure": "a guess, made by putting other elements into a structure that a learned potential had relaxed, and scaling its cell"}, "values": {"bulk_modulus_GPa": 95.0, "shear_modulus_GPa": 36.9, "young_modulus_GPa": 98.1, "poisson_ratio": 0.33, "elastically_stable": true, "elastic_constants_GPa": {"C11": 122, "C12": 59.2, "C13": 50.7, "C22": 180, "C23": 74.6, "C33": 217, "C44": 48.9, "C55": 40.1, "C66": 27.3, "C15": 3.4, "C25": 2.6, "C35": -3.0, "C46": -25.6}, "density_g_per_cm3": 5.39, "hydrostatic_bulk_modulus_GPa": 91.4, "bulk_modulus_bounds_GPa": [91.4, 98.5], "shear_modulus_bounds_GPa": [28.4, 45.5], "universal_anisotropy_index": 3.1, "bulk_over_shear_modulus": 2.57, "young_moduli_along_x_y_z_GPa": [98.2, 138, 178], "linear_compressibilities_along_x_y_z_per_TPa": [5.99, 2.65, 2.3], "longitudinal_sound_speed_km_per_s": 5.17, "transverse_sound_speed_km_per_s": 2.62, "mean_sound_speed_km_per_s": 2.93, "debye_temperature_K": 329, "minimum_lattice_thermal_conductivity_W_per_m_K": 0.82}, "ground_state": {"method": "r²SCAN", "program": "dft", "energy_above_hull_meV_per_atom": 92, "magnetic_order": "none"}, "notes_on_the_results": {"notes": ["The crystal is so anisotropic that its polycrystal's shear modulus, and what follows from that, is only a rough guide.", "The remaining notes are on the crystal's structure and ground state.", "The crystal's relaxation moved far from the starting structure."]}, "run_times": {"this_property": ["r²SCAN relaxation in a fixed cell for the elastic constants, 8 runs (12 atoms, 14×14×14 k-mesh): from 78 s (6 steps) to 2.8 min (5 steps) on 16 vCPUs (AMD EPYC), summing to 15 min."]}}